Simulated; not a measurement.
{"material": "Cmcm NbB(010) on P2₁/c HfO₂(11-1)", "family": "metals on semiconductors and insulators", "design": {"substrate": "HfO2", "film": "NbB", "fit": 1}, "method": "One abrupt interface between two stoichiometric slabs in vacuum, at 0 K, with the film strained to the substrate. Indices are on the axes of each space group's standard setting. Each crystal was relaxed beforehand in r²SCAN+rVV10 in VASP. The learned potential PET-MAD ranked its faces and endings, and with D3 chose the arrangement, and but for magnetic metals and some other magnets set the film's thinning and inner displacements and each slab's far face, which DFT holds as they are. r²SCAN+rVV10 in our DFT code (PAW, 480 eV, dipole correction) relaxed up to 6 Å on each side of the interface, and the same atoms of each slab alone, for up to three pairs of endings. The values are those of the pair with the highest work of separation less the cost of its two cuts, which is the potential's less what the bare slabs gain in DFT. Band edges are those of the unstrained bulk crystals in HSE06, plus any spin–orbit shift from r²SCAN in VASP, lined up by the atoms' potentials in each slab's middle, and followed to the interface along any field there.", "check_against_measurements": {"summary": "The barriers were compared with published measurements on 249 pairs, whatever face was measured and with a pair's two barriers related by its measured gap, and were 0.45 eV off for electrons and 0.53 for holes (root mean square), with the largest misses on wide gaps. Their differences between two substrates under one metal beat predicting none, though for electrons only narrowly without the gaps of over 5 eV, but those between two metals on one substrate didn't: they were 0.44 eV off against 0.38, though 70% of those measured at 0.2 eV or more had the right sign. The works were compared with those of 62 pairs, mostly from liquid drops on ceramics or glass and then raised by 28% (the median by which the solid metals' calculated surface energies exceed their liquids' measured surface tensions), and were 0.76 J/m² too high on average, most of all on nitrides, SiC and diamond, and their differences were worse than predicting none (1.04 against 0.54 J/m²). The dipole is unchecked. Where two metals' barriers were calculated to differ by 0.65 eV or more, the measured difference was typically a third of that, so a ranking of metals is the calculation's, and may not hold in real contacts. The 25 electron barriers that were calculated at 0.6 eV or less, with 1.5 eV or more for holes, were 0.5 eV too low on average. About a fifth of the library was added after this comparison: most of its magnets, ordered alloys and semimetals, every crystal of over 24 atoms, and those with Pr, Nd or a noble gas. Eleven electron barriers with those metals, seven of them Cr's, were then 0.77 eV off, or 0.43 without Cr on BN, which was 2.2 eV too low. Three more were stopped unfinished.", "properties": {"electron barrier": {"bar": "missed, with an error in a change of substrate of 0.63 eV, against a bar of 0.40 and 1.31 for predicting no change", "least_change_taken_as_resolved": "0.65 eV"}, "hole barrier": {"bar": "missed, with an error in a change of substrate of 0.80 eV, against a bar of 0.40 and 1.71 for predicting no change", "least_change_taken_as_resolved": "0.8 eV"}}, "failed": {"a barrier's change between two metals on one substrate": "an error of 0.44 eV, against a bar of 0.40 and 0.38 for predicting no change", "work of separation": "an error in a change of 1.04 J/m², against a bar of 0.45 and 0.54 for predicting no change"}}, "known_limit": "Against measurements of liquid metals on crystals with a gap, this method's works of separation did worse than predicting no change. They are those of ideal, clean faces, and can be many times the measured ones, above all on diamond, SiC and nitrides.", "warnings": ["Nothing tests how far the two crystals would react in time, or whether this interface could be grown. Other faces, endings or oxygen contents can give very different values."], "substrate": {"formula": "HfO2", "space_group": "P2_1/c", "lattice_lengths_A": [5.093, 5.17, 5.267], "face": "(11-1)", "cells_in_the_ending": 1, "outer_planes_before_relaxing": "O, O₂ at 0.5 Å, Hf₂O at 1.0 Å, Hf₂O at 1.4 Å", "on_the_relaxed_bare_face": "each element's outermost atom lies at a depth of 0.0 Å for O and 0.9 Å for Hf", "hse06_gap_eV": 5.67, "r2scan_rvv10_gap_without_spin_orbit_coupling_eV": 4.57, "spin_orbit_coupling_included": true, "bare_ionisation_energy_eV": 7.94, "bare_electron_affinity_eV": 2.28}, "film": {"formula": "NbB", "space_group": "Cmcm", "lattice_lengths_A": [3.292, 8.725, 3.164], "face": "(010)", "cells_in_the_ending": 1, "outer_planes_before_relaxing": "Nb, B at 0.8 Å, B at 1.8 Å, Nb at 2.5 Å", "on_the_relaxed_bare_face": "each element's outermost atom lies at a depth of 0.0 Å for Nb and 0.7 Å for B", "note": "The lattice lengths are the unstrained crystal's, and the bare levels the strained film's.", "bare_work_function_eV": 3.84}, "fit": "4 cells of NbB(010) on 1 of HfO₂(11-1), with [100] along [101], in 43.6 Å² and 120 atoms; the film is strained by +3.5% and +1.1% in the plane and −0.9% along its normal", "values": {"electron_barrier_eV": 1.47, "hole_barrier_eV": 4.2, "work_of_separation_J_per_m2": 2.39, "shortest_distance_across_A": 2.16, "interface_dipole_eV": 0.09}, "standard_errors": {}, "definitions": {"electron_barrier_eV": "The substrate's conduction edge less the Fermi level.", "hole_barrier_eV": "The Fermi level less the substrate's valence edge.", "work_of_separation_J_per_m2": "The energy to part the interface into two relaxed slabs, with the film still strained.", "shortest_distance_across_A": "The shortest distance between an atom of the substrate and one of the film.", "interface_dipole_eV": "How far joining raises the film's levels against the substrate's, from where a common vacuum level puts them."}, "search": ["the learned potential PET-MAD, with D3's dispersion, relaxed 32 placings, and has a work of separation of 2.39 J/m² for this one", "HfO₂ ends, before relaxing and in one cell of its face, in O, O₂ at 0.5 Å, Hf₂O at 1.0 Å, Hf₂O at 1.4 Å", "NbB ends, before relaxing and in one cell of its face, in Nb, B at 0.8 Å, B at 1.8 Å, Nb at 2.5 Å"], "other_endings": [], "bonding": "shortest distance across 2.16 Å (Nb–O, the film's atom first); contacts within 1.17 times their covalent radii and 0.7 Å of both atoms' shortest: Nb–O 13.8 per nm² at 2.16–2.45 Å, Nb–Hf 2.3 per nm² at 2.78 Å", "structure": {"cell_A": [[6.701, 0.0, 0.0], [3.217, 6.506, 0.0], [0.0, 0.0, 44.8]], "symbols": "O O O Hf O Hf Hf O Hf O O O O O O Hf O Hf Hf O Hf O O O O O O Hf O Hf Hf O Hf O O O O O O Hf O Hf Hf O Hf O O O O O O Hf O Hf Hf O Hf O O O O O O Hf O Hf Hf O Hf O O O Nb B B Nb Nb B B Nb Nb B B Nb Nb B B Nb Nb B B Nb Nb B B Nb Nb B B Nb Nb B B Nb Nb B B Nb Nb B B Nb Nb B B Nb Nb B B Nb", "substrate_atoms": 72, "positions_from_the_learned_potential_A": [[4.36, 2.14, 7.07], [1.39, 1.3, 7.52], [6.09, 4.48, 7.62], [6.1, 2.25, 7.97], [5.95, 0.16, 8.02], [4.46, 5.87, 8.24], [7.86, 5.16, 8.53], [3.08, 4.29, 8.18], [2.99, 2.24, 8.5], [3.2, 0.11, 9.02], [7.71, 3.19, 9.23], [4.91, 2.4, 9.56], [4.22, 6.13, 10.2], [8.16, 5.44, 10.58], [2.74, 2.02, 10.8], [6.17, 6.36, 11.13], [5.99, 4.32, 11.28], [7.93, 3.39, 11.36], [4.69, 2.76, 11.55], [6.63, 1.84, 11.67], [9.64, 6.34, 11.83], [3.19, 4.17, 12.13], [4.45, 0.74, 12.34], [4.88, 6.46, 12.71], [7.72, 3.81, 13.38], [4.93, 3.02, 13.75], [9.41, 6.12, 13.96], [2.96, 3.93, 14.27], [2.76, 1.91, 14.41], [4.7, 1.02, 14.53], [1.47, 0.35, 14.7], [6.62, 5.97, 14.82], [6.43, 3.94, 14.96], [6.67, 1.76, 15.27], [4.45, 4.85, 15.48], [8.36, 4.06, 15.85], [4.5, 1.42, 16.52], [1.71, 0.63, 16.89], [6.19, 3.72, 17.1], [6.44, 1.54, 17.41], [9.46, 6.02, 17.55], [4.7, 5.13, 17.67], [8.17, 4.46, 17.84], [3.4, 3.57, 17.96], [3.21, 1.55, 18.1], [6.67, 5.87, 18.41], [1.23, 2.46, 18.62], [5.15, 1.66, 18.99], [4.5, 5.53, 19.66], [8.4, 4.74, 20.06], [2.97, 1.3, 20.25], [6.43, 5.64, 20.55], [6.23, 3.63, 20.81], [1.48, 2.72, 20.74], [4.93, 2.03, 20.95], [6.85, 1.16, 21.05], [3.21, 5.66, 21.23], [3.45, 3.46, 21.55], [4.68, 0.03, 21.84], [5.17, 5.9, 22.2], [8.01, 2.93, 22.79], [5.08, 2.2, 23.15], [2.98, 5.39, 23.34], [3.17, 3.19, 23.66], [3.12, 1.22, 24.49], [5.03, 0.24, 24.02], [4.92, 6.1, 24.22], [6.84, 5.23, 24.37], [6.6, 3.15, 24.22], [6.96, 1.09, 24.57], [4.67, 4.12, 24.79], [1.96, 3.76, 25.19], [6.84, 6.01, 37.73], [5.26, 1.13, 37.04], [8.51, 6.01, 36.03], [3.59, 1.13, 35.31], [8.51, 6.01, 33.49], [6.94, 1.13, 32.77], [6.84, 6.01, 31.72], [5.26, 1.13, 31.01], [6.84, 6.01, 29.15], [5.26, 1.16, 28.44], [8.54, 6.07, 27.44], [6.89, 1.17, 26.71], [3.49, 6.01, 37.73], [1.91, 1.13, 37.04], [5.16, 6.01, 36.03], [6.94, 1.13, 35.31], [5.16, 6.01, 33.49], [3.59, 1.13, 32.77], [3.49, 6.01, 31.72], [1.91, 1.13, 31.01], [3.5, 6.0, 29.15], [1.91, 1.11, 28.44], [5.16, 6.01, 27.37], [3.58, 1.17, 26.69], [6.91, 2.75, 37.73], [8.55, 4.38, 37.04], [1.88, 2.76, 36.03], [6.87, 4.38, 35.31], [1.88, 2.76, 33.49], [3.52, 4.39, 32.77], [6.91, 2.76, 31.72], [8.55, 4.39, 31.01], [6.89, 2.77, 29.2], [8.55, 4.37, 28.49], [1.86, 2.71, 27.58], [3.44, 4.32, 26.66], [3.55, 2.75, 37.73], [5.2, 4.38, 37.04], [5.23, 2.76, 36.03], [3.52, 4.38, 35.31], [5.23, 2.76, 33.49], [6.87, 4.39, 32.77], [3.56, 2.76, 31.72], [5.2, 4.39, 31.0], [3.56, 2.77, 29.19], [5.22, 4.39, 28.37], [5.23, 2.78, 27.46], [7.06, 4.42, 26.68]], "relaxed_positions_A": [[4.36, 2.14, 7.07], [1.39, 1.3, 7.52], [6.09, 4.48, 7.62], [6.1, 2.25, 7.97], [5.95, 0.16, 8.02], [4.46, 5.87, 8.24], [7.86, 5.16, 8.53], [3.08, 4.29, 8.18], [2.99, 2.24, 8.5], [3.2, 0.11, 9.02], [7.71, 3.19, 9.23], [4.91, 2.4, 9.56], [4.22, 6.13, 10.2], [8.16, 5.44, 10.58], [2.74, 2.02, 10.8], [6.17, 6.36, 11.13], [5.99, 4.32, 11.28], [7.93, 3.39, 11.36], [4.69, 2.76, 11.55], [6.63, 1.84, 11.67], [9.64, 6.34, 11.83], [3.19, 4.17, 12.13], [4.45, 0.74, 12.34], [4.88, 6.46, 12.71], [7.72, 3.81, 13.38], [4.93, 3.02, 13.75], [9.41, 6.12, 13.96], [2.96, 3.93, 14.27], [2.76, 1.91, 14.41], [4.7, 1.02, 14.53], [1.47, 0.35, 14.7], [6.62, 5.97, 14.82], [6.43, 3.94, 14.96], [6.67, 1.76, 15.27], [4.45, 4.85, 15.48], [8.36, 4.06, 15.85], [4.5, 1.42, 16.52], [1.71, 0.63, 16.89], [6.19, 3.72, 17.1], [6.44, 1.54, 17.41], [9.46, 6.02, 17.55], [4.7, 5.13, 17.67], [8.17, 4.46, 17.84], [3.4, 3.57, 17.96], [3.21, 1.55, 18.1], [6.67, 5.87, 18.41], [1.23, 2.46, 18.62], [5.15, 1.66, 18.99], [4.5, 5.53, 19.66], [8.4, 4.74, 20.03], [2.97, 1.32, 20.23], [6.43, 5.64, 20.57], [6.23, 3.62, 20.76], [1.48, 2.73, 20.77], [4.94, 2.03, 20.98], [6.87, 1.17, 21.05], [3.21, 5.67, 21.26], [3.46, 3.47, 21.54], [4.69, 0.03, 21.8], [5.17, 5.88, 22.2], [8.01, 2.99, 22.77], [5.08, 2.21, 23.15], [2.98, 5.41, 23.33], [3.16, 3.2, 23.67], [3.12, 1.22, 24.47], [5.05, 0.26, 24.06], [4.92, 6.11, 24.25], [6.86, 5.25, 24.38], [6.6, 3.16, 24.25], [7.03, 1.14, 24.51], [4.67, 4.12, 24.79], [1.97, 3.79, 25.18], [6.86, 6.01, 37.77], [5.29, 1.13, 37.08], [8.54, 6.02, 36.08], [3.61, 1.13, 35.36], [8.54, 6.02, 33.53], [6.96, 1.14, 32.82], [6.86, 6.01, 31.77], [5.29, 1.13, 31.05], [6.87, 6.02, 29.19], [5.28, 1.15, 28.48], [8.57, 6.04, 27.54], [6.87, 1.16, 26.69], [3.51, 6.01, 37.77], [1.94, 1.13, 37.08], [5.19, 6.02, 36.08], [6.97, 1.13, 35.36], [5.19, 6.02, 33.53], [3.61, 1.14, 32.82], [3.51, 6.01, 31.77], [1.94, 1.13, 31.04], [3.51, 6.01, 29.19], [1.93, 1.12, 28.44], [5.19, 6.02, 27.39], [3.65, 1.16, 26.7], [6.93, 2.76, 37.77], [8.57, 4.39, 37.08], [1.9, 2.76, 36.08], [6.9, 4.39, 35.36], [1.91, 2.76, 33.53], [3.55, 4.39, 32.82], [6.93, 2.76, 31.77], [8.57, 4.39, 31.06], [6.91, 2.76, 29.22], [8.58, 4.38, 28.53], [1.89, 2.73, 27.59], [3.43, 4.35, 26.66], [3.58, 2.76, 37.77], [5.22, 4.39, 37.08], [5.26, 2.76, 36.08], [3.55, 4.39, 35.36], [5.26, 2.76, 33.53], [6.9, 4.39, 32.82], [3.58, 2.76, 31.77], [5.22, 4.39, 31.04], [3.59, 2.77, 29.21], [5.24, 4.4, 28.37], [5.24, 2.78, 27.5], [7.1, 4.43, 26.67]], "largest_force_eV_per_A": 0.022}, "run_times": ["structure search with the learned potential PET-MAD and D3 (120 atoms): 190 s on 16 vCPUs (Intel Xeon).", "r²SCAN+rVV10 potentials and edges of a bulk crystal in our DFT code (12 atoms): 13 s on 16 vCPUs (AMD EPYC).", "HSE06 band edges of a bulk crystal in our DFT code (12 atoms): 9 s on 16 vCPUs (AMD EPYC).", "r²SCAN+rVV10 relaxation of a slab in our DFT code, 2 runs (72 to 120 atoms): 162 to 890 s each on 16 vCPUs (AMD EPYC, Intel Xeon).", "r²SCAN+rVV10 single point of a slab in our DFT code, 2 runs (72 to 120 atoms): 99 to 587 s each on 16 vCPUs (AMD EPYC, Intel Xeon).", "r²SCAN+rVV10 relaxation of a slab in our DFT code (48 atoms): 136 s on 16 vCPUs (AMD EPYC).", "r²SCAN+rVV10 single point of a slab in our DFT code (48 atoms): 80 s on 16 vCPUs (AMD EPYC)."]}